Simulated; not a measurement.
{"material": "P6₃mc InN(10-10) on P2₁2₁2₁ BaSiO₃(001)", "family": "junctions of semiconductors and insulators", "design": {"substrate": "BaSiO3", "film": "InN", "fit": 1}, "method": "One abrupt interface between two stoichiometric slabs in vacuum, at 0 K, with the film strained to the substrate. Indices are on the axes of each space group's standard setting. Each crystal was relaxed beforehand in r²SCAN+rVV10 in VASP. The learned potential PET-MAD ranked its faces and endings, and with D3 chose the arrangement, and but for magnetic metals and some other magnets set the film's thinning and inner displacements and each slab's far face, which DFT holds as they are. r²SCAN+rVV10 in our DFT code (PAW, 480 eV, dipole correction) relaxed up to 6 Å on each side of the interface, and the same atoms of each slab alone, for up to three pairs of endings. The values are those of the pair with the highest work of separation less the cost of its two cuts, which is the potential's less what the bare slabs gain in DFT. Band edges are those of the unstrained bulk crystals in HSE06, plus any spin–orbit shift from r²SCAN in VASP, lined up by the atoms' potentials in each slab's middle, and followed to the interface along any field there.", "check_against_measurements": {"summary": "The valence offsets were compared with published measurements on 103 pairs, whatever face was measured, and the conduction offsets on 40, many of them derived from measured gaps. They were 0.91 and 0.93 eV off (root mean square). Half of the valence offsets were within 0.38 eV, but 19 missed by over 1 eV, and the worst by 3.9 eV. Sorted afterwards, those with a face that is said to be made neutral by a partly filled plane, or with a warning of a field, did no better than predicting no change, and those with a gap of over 6 eV were about 1.2 eV off. The work and the dipole are unchecked. About a fifth of the library was added after this comparison: most of its magnets, ordered alloys and semimetals, every crystal of over 24 atoms, and those with Pr, Nd or a noble gas.", "properties": {"valence offset": {"bar": "missed, with a mean error in a change of 0.92 eV, against a bar of 0.35 and 1.76 for predicting no change", "least_change_taken_as_resolved": "0.95 eV"}, "conduction offset": {"bar": "missed, with a mean error in a change of 0.70 eV, against a bar of 0.35 and 1.42 for predicting no change", "least_change_taken_as_resolved": "0.95 eV"}}}, "warnings": ["Nothing tests how far the two crystals would react in time, or whether this interface could be grown. Other faces, endings or oxygen contents can give very different values."], "caution": "Some of these results are doubtful; see the notes after them.", "substrate": {"formula": "BaSiO3", "space_group": "P2_12_12_1", "lattice_lengths_A": [4.569, 5.577, 12.419], "face": "(001)", "cells_in_the_ending": 1, "outer_planes_before_relaxing": "O, Ba at 0.3 Å, SiO at 1.0 Å, O at 1.5 Å", "on_the_relaxed_bare_face": "each element's outermost atom lies at a depth of 0.0 Å for O, 0.3 Å for Ba and 1.1 Å for Si", "hse06_gap_eV": 6.46, "r2scan_rvv10_gap_without_spin_orbit_coupling_eV": 5.34, "spin_orbit_coupling_included": true, "bare_ionisation_energy_eV": 6.36, "bare_electron_affinity_eV": -0.09}, "film": {"formula": "InN", "space_group": "P6_3mc", "lattice_lengths_A": [3.54, 3.54, 5.723], "face": "(10-10)", "cells_in_the_ending": 1, "outer_planes_before_relaxing": "InN, InN at 1.0 Å", "on_the_relaxed_bare_face": "each element's outermost atom lies at a depth of 0.0 Å for N and 0.3 Å for In", "note": "The lattice lengths are the unstrained crystal's, and the bare levels the strained film's.", "hse06_gap_eV": 0.68, "r2scan_rvv10_gap_without_spin_orbit_coupling_eV": 0.04, "spin_orbit_coupling_included": true, "bare_ionisation_energy_eV": 5.92, "bare_electron_affinity_eV": 5.24}, "fit": "4 cells of InN(10-10) on 3 of BaSiO₃(001), with [0001] along [010], in 76.4 Å² and 218 atoms; the film is strained by −2.6% and −3.2% in the plane and +2.8% along its normal", "values": {"valence_offset_eV": 2.12, "conduction_offset_eV": -3.65, "work_of_separation_J_per_m2": 1.51, "shortest_distance_across_A": 2.16, "interface_dipole_eV": 1.68, "alignment": "straddling (type I), with the lower conduction edge in InN and the higher valence edge in InN"}, "standard_errors": {}, "definitions": {"valence_offset_eV": "The film's valence edge less the substrate's.", "conduction_offset_eV": "The film's conduction edge less the substrate's.", "work_of_separation_J_per_m2": "The energy to part the interface into two relaxed slabs, with the film still strained.", "shortest_distance_across_A": "The shortest distance between an atom of the substrate and one of the film.", "interface_dipole_eV": "How far joining raises the film's levels against the substrate's, from where a common vacuum level puts them."}, "search": ["the learned potential PET-MAD, with D3's dispersion, relaxed 32 placings, and has a work of separation of 1.48 J/m² for this one", "BaSiO₃ ends, before relaxing and in one cell of its face, in O, Ba at 0.3 Å, SiO at 1.0 Å, O at 1.5 Å", "InN ends, before relaxing and in one cell of its face, in InN, InN at 1.0 Å"], "other_endings": [], "bonding": "shortest distance across 2.16 Å (In–O, the film's atom first); contacts within 1.17 times their covalent radii and 0.7 Å of both atoms' shortest: In–O 3.9 per nm² at 2.16–2.20 Å, N–Ba 6.5 per nm² at 2.62–3.31 Å", "structure": {"cell_A": [[0.0, 5.577, 0.0], [-13.708, 0.0, 0.0], [0.0, 0.0, 56.0]], "symbols": "O Ba O Si O O Si O Ba O O Ba O Si O O Si O Ba O O Ba O Si O O Si O Ba O O Ba O Si O O Si O Ba O O Ba O Si O O Si O Ba O O Ba O Si O O Si O Ba O O Ba O Si O O Si O Ba O O Ba O Si O O Si O Ba O O Ba O Si O O Si O Ba O In N In N In N In N In N In N In N In N In N In N In N In N In N In N In N In N In N In N In N In N In N In N In N In N In N In N In N In N In N In N In N In N In N In N In N In N In N In N In N In N In N In N In N In N In N In N In N In N In N In N In N In N In N In N In N In N In N In N In N In N In N In N In N In N", "substrate_atoms": 90, "positions_from_the_learned_potential_A": [[-5.67, 2.27, 7.12], [-7.88, 3.79, 7.41], [-5.67, 5.15, 7.91], [-5.37, 1.13, 8.18], [-8.3, 1.17, 8.56], [-6.01, 1.52, 9.69], [-7.64, 1.66, 10.0], [-7.93, 3.23, 10.19], [-5.59, 4.53, 10.86], [-7.98, 0.66, 11.21], [-5.73, 3.43, 13.24], [-8.08, 1.76, 13.57], [-5.74, 0.45, 14.15], [-6.04, 4.47, 14.42], [-7.66, 4.36, 14.79], [-5.38, 4.01, 15.87], [-8.33, 3.89, 16.24], [-8.03, 2.34, 16.51], [-5.8, 1.03, 17.09], [-8.01, 4.94, 17.42], [-5.6, 2.04, 19.61], [-7.91, 3.72, 19.75], [-5.71, 5.01, 20.39], [-5.37, 0.95, 20.75], [-8.31, 1.03, 21.08], [-6.08, 1.36, 22.24], [-7.7, 1.65, 22.5], [-7.91, 3.24, 22.5], [-5.51, 4.31, 23.19], [-8.19, 0.81, 23.79], [-1.1, 2.27, 7.12], [-3.31, 3.79, 7.41], [-1.1, 5.15, 7.91], [-0.8, 1.13, 8.18], [-3.73, 1.17, 8.56], [-1.44, 1.52, 9.69], [-3.07, 1.66, 10.0], [-3.36, 3.23, 10.19], [-1.02, 4.53, 10.86], [-3.41, 0.66, 11.21], [-1.16, 3.43, 13.24], [-3.52, 1.76, 13.57], [-1.17, 0.45, 14.15], [-1.47, 4.47, 14.42], [-3.09, 4.36, 14.79], [-0.81, 4.01, 15.87], [-3.76, 3.89, 16.24], [-3.46, 2.34, 16.51], [-1.23, 1.03, 17.09], [-3.44, 4.94, 17.42], [-1.09, 2.05, 19.5], [-3.32, 3.72, 19.75], [-1.12, 5.01, 20.27], [-0.78, 0.95, 20.61], [-3.78, 0.9, 21.24], [-1.4, 1.39, 22.1], [-2.99, 1.62, 22.5], [-3.29, 3.19, 22.47], [-0.9, 4.36, 23.37], [-3.2, 0.8, 23.88], [-10.24, 2.27, 7.12], [-12.45, 3.79, 7.41], [-10.24, 5.15, 7.91], [-9.94, 1.13, 8.18], [-12.87, 1.17, 8.56], [-10.58, 1.52, 9.69], [-12.21, 1.66, 10.0], [-12.5, 3.23, 10.19], [-10.16, 4.53, 10.86], [-12.55, 0.66, 11.21], [-10.3, 3.43, 13.24], [-12.65, 1.76, 13.57], [-10.31, 0.45, 14.15], [-10.61, 4.47, 14.42], [-12.23, 4.36, 14.79], [-9.95, 4.01, 15.87], [-12.89, 3.89, 16.24], [-12.59, 2.34, 16.51], [-10.37, 1.03, 17.09], [-12.58, 4.94, 17.42], [-10.2, 2.03, 19.5], [-12.47, 3.73, 19.71], [-10.23, 5.01, 20.34], [-9.92, 0.96, 20.65], [-12.86, 0.96, 21.0], [-10.6, 1.41, 22.11], [-12.22, 1.62, 22.37], [-12.5, 3.19, 22.38], [-10.21, 4.35, 23.31], [-12.58, 0.74, 23.68], [-5.65, 4.37, 48.55], [-5.65, 0.8, 48.88], [-3.94, 1.38, 47.82], [-3.94, 3.51, 47.71], [-7.37, 4.19, 45.62], [-7.37, 0.75, 45.71], [-5.65, 1.37, 44.6], [-5.65, 3.51, 44.57], [-5.65, 4.17, 42.53], [-5.65, 0.74, 42.54], [-3.94, 1.38, 41.44], [-3.94, 3.53, 41.42], [-7.37, 4.17, 39.38], [-7.37, 0.74, 39.39], [-5.65, 1.38, 38.29], [-5.65, 3.53, 38.27], [-5.65, 4.17, 36.23], [-5.65, 0.74, 36.24], [-3.94, 1.38, 35.13], [-3.94, 3.53, 35.12], [-7.37, 4.17, 33.08], [-7.37, 0.74, 33.09], [-5.65, 1.38, 31.98], [-5.65, 3.53, 31.97], [-5.65, 4.17, 29.92], [-5.66, 0.74, 29.95], [-3.91, 1.4, 28.94], [-3.93, 3.53, 28.84], [-7.42, 4.18, 26.75], [-7.39, 0.74, 26.86], [-5.64, 1.55, 26.1], [-5.64, 3.57, 25.72], [-9.08, 4.37, 48.55], [-9.08, 0.8, 48.88], [-7.37, 1.38, 47.82], [-7.37, 3.51, 47.71], [-10.8, 4.19, 45.62], [-10.79, 0.75, 45.71], [-9.08, 1.37, 44.6], [-9.08, 3.51, 44.57], [-9.08, 4.17, 42.53], [-9.08, 0.74, 42.54], [-7.37, 1.38, 41.44], [-7.37, 3.53, 41.42], [-10.79, 4.17, 39.38], [-10.79, 0.74, 39.39], [-9.08, 1.38, 38.29], [-9.08, 3.53, 38.27], [-9.08, 4.17, 36.23], [-9.08, 0.74, 36.24], [-7.37, 1.38, 35.13], [-7.37, 3.53, 35.12], [-10.79, 4.17, 33.08], [-10.79, 0.74, 33.09], [-9.08, 1.38, 31.98], [-9.08, 3.53, 31.97], [-9.09, 4.17, 29.93], [-9.12, 0.73, 29.94], [-7.4, 1.4, 28.91], [-7.37, 3.54, 28.83], [-10.83, 4.16, 26.76], [-10.76, 0.75, 26.68], [-9.0, 1.5, 25.7], [-9.12, 3.59, 25.65], [-12.51, 4.37, 48.55], [-12.51, 0.8, 48.88], [-10.79, 1.38, 47.82], [-10.8, 3.51, 47.71], [-0.51, 4.19, 45.62], [-0.51, 0.75, 45.71], [-12.51, 1.37, 44.6], [-12.51, 3.51, 44.57], [-12.51, 4.17, 42.53], [-12.51, 0.74, 42.54], [-10.79, 1.38, 41.44], [-10.79, 3.53, 41.42], [-0.51, 4.17, 39.38], [-0.51, 0.74, 39.39], [-12.51, 1.38, 38.29], [-12.51, 3.53, 38.27], [-12.51, 4.17, 36.23], [-12.51, 0.74, 36.24], [-10.79, 1.38, 35.13], [-10.79, 3.53, 35.12], [-0.51, 4.17, 33.08], [-0.51, 0.74, 33.09], [-12.51, 1.38, 31.98], [-12.51, 3.53, 31.97], [-12.5, 4.17, 29.93], [-12.5, 0.74, 29.91], [-10.8, 1.38, 28.78], [-10.8, 3.53, 28.82], [-0.47, 4.15, 26.79], [-0.53, 0.74, 26.71], [-12.51, 1.5, 25.7], [-12.51, 3.6, 25.58], [-2.23, 4.37, 48.55], [-2.23, 0.8, 48.88], [-0.51, 1.38, 47.82], [-0.51, 3.51, 47.71], [-3.94, 4.19, 45.62], [-3.94, 0.75, 45.71], [-2.23, 1.37, 44.6], [-2.23, 3.51, 44.57], [-2.23, 4.17, 42.53], [-2.23, 0.74, 42.54], [-0.51, 1.38, 41.44], [-0.51, 3.53, 41.42], [-3.94, 4.17, 39.38], [-3.94, 0.74, 39.39], [-2.23, 1.38, 38.29], [-2.23, 3.53, 38.27], [-2.23, 4.17, 36.23], [-2.23, 0.74, 36.24], [-0.51, 1.38, 35.13], [-0.51, 3.53, 35.12], [-3.94, 4.17, 33.08], [-3.94, 0.74, 33.09], [-2.23, 1.38, 31.98], [-2.23, 3.53, 31.97], [-2.21, 4.16, 29.93], [-2.18, 0.73, 29.95], [-0.5, 1.38, 28.8], [-0.5, 3.52, 28.84], [-3.87, 4.17, 26.77], [-3.92, 0.73, 26.9], [-2.3, 1.49, 25.76], [-2.17, 3.58, 25.66]], "relaxed_positions_A": [[-5.67, 2.27, 7.12], [-7.88, 3.79, 7.41], [-5.67, 5.15, 7.91], [-5.37, 1.13, 8.18], [-8.3, 1.17, 8.56], [-6.01, 1.52, 9.69], [-7.64, 1.66, 10.0], [-7.93, 3.23, 10.19], [-5.59, 4.53, 10.86], [-7.98, 0.66, 11.21], [-5.73, 3.43, 13.24], [-8.08, 1.76, 13.57], [-5.74, 0.45, 14.15], [-6.04, 4.47, 14.42], [-7.66, 4.36, 14.79], [-5.38, 4.01, 15.87], [-8.33, 3.89, 16.24], [-8.03, 2.34, 16.51], [-5.8, 1.03, 17.09], [-8.01, 4.94, 17.42], [-5.6, 2.04, 19.6], [-7.91, 3.72, 19.76], [-5.71, 5.01, 20.37], [-5.37, 0.95, 20.74], [-8.31, 1.03, 21.08], [-6.07, 1.36, 22.23], [-7.7, 1.65, 22.49], [-7.9, 3.24, 22.49], [-5.51, 4.32, 23.2], [-8.17, 0.81, 23.79], [-1.1, 2.27, 7.12], [-3.31, 3.79, 7.41], [-1.1, 5.15, 7.91], [-0.8, 1.13, 8.18], [-3.73, 1.17, 8.56], [-1.44, 1.52, 9.69], [-3.07, 1.66, 10.0], [-3.36, 3.23, 10.19], [-1.02, 4.53, 10.86], [-3.41, 0.66, 11.21], [-1.16, 3.43, 13.24], [-3.52, 1.76, 13.57], [-1.17, 0.45, 14.15], [-1.47, 4.47, 14.42], [-3.09, 4.36, 14.79], [-0.81, 4.01, 15.87], [-3.76, 3.89, 16.24], [-3.46, 2.34, 16.51], [-1.23, 1.03, 17.09], [-3.44, 4.94, 17.42], [-1.09, 2.05, 19.49], [-3.32, 3.72, 19.76], [-1.12, 5.01, 20.26], [-0.78, 0.95, 20.61], [-3.77, 0.91, 21.22], [-1.4, 1.38, 22.1], [-3.0, 1.62, 22.5], [-3.29, 3.19, 22.47], [-0.9, 4.36, 23.37], [-3.22, 0.8, 23.87], [-10.24, 2.27, 7.12], [-12.45, 3.79, 7.41], [-10.24, 5.15, 7.91], [-9.94, 1.13, 8.18], [-12.87, 1.17, 8.56], [-10.58, 1.52, 9.69], [-12.21, 1.66, 10.0], [-12.5, 3.23, 10.19], [-10.16, 4.53, 10.86], [-12.55, 0.66, 11.21], [-10.3, 3.43, 13.24], [-12.65, 1.76, 13.57], [-10.31, 0.45, 14.15], [-10.61, 4.47, 14.42], [-12.23, 4.36, 14.79], [-9.95, 4.01, 15.87], [-12.89, 3.89, 16.24], [-12.59, 2.34, 16.51], [-10.37, 1.03, 17.09], [-12.58, 4.94, 17.42], [-10.2, 2.04, 19.49], [-12.47, 3.73, 19.72], [-10.23, 5.01, 20.32], [-9.91, 0.96, 20.64], [-12.86, 0.96, 20.99], [-10.6, 1.4, 22.1], [-12.22, 1.62, 22.37], [-12.49, 3.19, 22.38], [-10.21, 4.35, 23.31], [-12.58, 0.74, 23.68], [-5.65, 4.37, 48.55], [-5.65, 0.8, 48.88], [-3.94, 1.38, 47.82], [-3.94, 3.51, 47.71], [-7.37, 4.19, 45.62], [-7.36, 0.75, 45.71], [-5.65, 1.37, 44.6], [-5.65, 3.51, 44.57], [-5.65, 4.17, 42.53], [-5.65, 0.74, 42.54], [-3.94, 1.38, 41.44], [-3.94, 3.53, 41.43], [-7.36, 4.17, 39.38], [-7.36, 0.74, 39.39], [-5.65, 1.38, 38.29], [-5.65, 3.53, 38.28], [-5.65, 4.17, 36.23], [-5.65, 0.74, 36.24], [-3.94, 1.38, 35.14], [-3.94, 3.53, 35.13], [-7.36, 4.17, 33.08], [-7.36, 0.74, 33.09], [-5.65, 1.38, 31.99], [-5.65, 3.53, 31.97], [-5.65, 4.17, 29.92], [-5.66, 0.73, 29.96], [-3.92, 1.4, 28.93], [-3.93, 3.53, 28.84], [-7.42, 4.18, 26.75], [-7.38, 0.73, 26.86], [-5.64, 1.54, 26.05], [-5.64, 3.57, 25.71], [-9.08, 4.37, 48.55], [-9.08, 0.8, 48.88], [-7.36, 1.38, 47.82], [-7.37, 3.51, 47.71], [-10.79, 4.19, 45.62], [-10.79, 0.75, 45.71], [-9.08, 1.37, 44.6], [-9.08, 3.51, 44.57], [-9.08, 4.17, 42.53], [-9.08, 0.74, 42.54], [-7.36, 1.38, 41.44], [-7.36, 3.53, 41.43], [-10.79, 4.17, 39.38], [-10.79, 0.74, 39.39], [-9.08, 1.38, 38.29], [-9.08, 3.53, 38.28], [-9.08, 4.17, 36.23], [-9.08, 0.74, 36.24], [-7.36, 1.38, 35.14], [-7.36, 3.53, 35.13], [-10.79, 4.17, 33.08], [-10.79, 0.74, 33.09], [-9.08, 1.38, 31.99], [-9.08, 3.53, 31.97], [-9.09, 4.16, 29.93], [-9.11, 0.73, 29.94], [-7.39, 1.4, 28.91], [-7.37, 3.54, 28.83], [-10.84, 4.16, 26.77], [-10.76, 0.74, 26.68], [-9.0, 1.5, 25.71], [-9.12, 3.59, 25.64], [-12.51, 4.37, 48.55], [-12.5, 0.8, 48.88], [-10.79, 1.38, 47.82], [-10.79, 3.51, 47.71], [-0.51, 4.19, 45.62], [-0.51, 0.75, 45.71], [-12.5, 1.37, 44.6], [-12.51, 3.51, 44.57], [-12.5, 4.17, 42.53], [-12.5, 0.74, 42.54], [-10.79, 1.38, 41.44], [-10.79, 3.53, 41.43], [-0.51, 4.17, 39.38], [-0.51, 0.74, 39.39], [-12.5, 1.38, 38.29], [-12.5, 3.53, 38.28], [-12.5, 4.17, 36.23], [-12.5, 0.74, 36.24], [-10.79, 1.38, 35.14], [-10.79, 3.53, 35.13], [-0.51, 4.17, 33.08], [-0.51, 0.74, 33.09], [-12.5, 1.38, 31.99], [-12.5, 3.53, 31.97], [-12.5, 4.17, 29.93], [-12.5, 0.74, 29.91], [-10.79, 1.38, 28.78], [-10.8, 3.53, 28.83], [-0.47, 4.15, 26.79], [-0.53, 0.73, 26.71], [-12.51, 1.5, 25.7], [-12.51, 3.6, 25.57], [-2.22, 4.37, 48.55], [-2.22, 0.8, 48.88], [-0.51, 1.38, 47.82], [-0.51, 3.51, 47.71], [-3.94, 4.19, 45.62], [-3.94, 0.75, 45.71], [-2.22, 1.37, 44.6], [-2.22, 3.51, 44.57], [-2.22, 4.17, 42.53], [-2.22, 0.74, 42.54], [-0.51, 1.38, 41.44], [-0.51, 3.53, 41.43], [-3.94, 4.17, 39.38], [-3.94, 0.74, 39.39], [-2.22, 1.38, 38.29], [-2.22, 3.53, 38.28], [-2.22, 4.17, 36.23], [-2.22, 0.74, 36.24], [-0.51, 1.38, 35.14], [-0.51, 3.53, 35.13], [-3.94, 4.17, 33.08], [-3.94, 0.74, 33.09], [-2.22, 1.38, 31.99], [-2.22, 3.53, 31.97], [-2.21, 4.16, 29.93], [-2.18, 0.73, 29.95], [-0.5, 1.38, 28.8], [-0.5, 3.52, 28.85], [-3.87, 4.17, 26.76], [-3.92, 0.72, 26.89], [-2.3, 1.48, 25.75], [-2.17, 3.57, 25.65]], "largest_force_eV_per_A": 0.058}, "notes_on_the_results": {"warnings": ["r²SCAN all but closes InN's gap, so its edges are less sure."]}, "run_times": ["structure search with the learned potential PET-MAD and D3 (218 atoms): 460 s on 16 vCPUs (AMD EPYC).", "r²SCAN+rVV10 potentials and edges of a bulk crystal in our DFT code, 2 runs (4 to 20 atoms): 4 to 14 s each on 16 vCPUs (AMD EPYC).", "HSE06 band edges of a bulk crystal in our DFT code, 2 runs (4 to 20 atoms): 6 to 12 s each on 16 vCPUs (AMD EPYC).", "r²SCAN+rVV10 relaxation of a slab in our DFT code, 3 runs (90 to 218 atoms): 87 to 745 s each on 16 vCPUs (AMD EPYC, Intel Xeon).", "r²SCAN+rVV10 single point of a slab in our DFT code, 3 runs (90 to 218 atoms): 43 to 319 s each on 16 vCPUs (AMD EPYC, Intel Xeon)."]}